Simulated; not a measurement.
{"series": "Adsorption of the compounds MCl3 on bare NiSi(010), in the setting Pnma, whose b is the shortest axis", "what_changes": "the central atom M", "about": "These values are gathered from the members' own records, and the series may have further members that aren't given here. A pair of members is compared in the methods that have both. The methods disagree on it if two put it in opposite orders, each by more than any stated margin, and it's otherwise too close to tell if one is within that margin. Signs are counted likewise. A percentage is null where the mean size is within the margin. Agreement between methods doesn't show that they're right.", "quantities": [{"quantity": "adsorption energy, in eV", "methods_and_checks": ["Plane-wave PAW DFT, with one adsorbate in a periodic slab's cell. A learned potential proposed the poses, r²SCAN+rVV10 relaxed the best, and the other functionals took its lowest structure, which they relaxed again on metals and left as it was elsewhere, so another form may be lower in them. Each value is for the lowest structure found in which the adsorbate stays whole, counted from the clean slab and the free adsorbate, and is negative for binding. A member that reacted in every start, or in effect in its lowest structure, is missing. Reactions weren't searched for and no barrier was calculated, so a member with no remark on a lower product may be only metastable too. Members can also differ in their cell, as each one's coverage shows, and unlike surfaces in their slab's thickness and in how fully they're ended."], "members": [{"member": "BCl3", "note": "0.9 per nm²; B bonded to the surface's Si at 2.08 Å; counted from a metastable form of the clean slab; the search also met a lower product of a reaction, at -1.98 eV in r²SCAN+rVV10; its class is unchecked against measurements", "r²SCAN+rVV10": -1.64, "rev-vdW-DF2": -1.39}, {"member": "AlCl3", "note": "0.9 per nm²; Cl bonded to the surface's Ni at 2.38 Å; counted from a metastable form of the clean slab; counted from the monomer, though its vapour can be largely dimers; its class is unchecked against measurements; its own record has a doubt", "r²SCAN+rVV10": -2.25, "rev-vdW-DF2": -1.96, "vdW-DF2": -1.19}, {"member": "PCl3", "note": "0.9 per nm²; Cl bonded to the surface's Ni at 2.25 Å; counted from a metastable form of the clean slab; the search also met a lower product of a reaction, at -3.32 eV in r²SCAN+rVV10; its class is unchecked against measurements; its own record has a doubt", "r²SCAN+rVV10": -2.41, "rev-vdW-DF2": -2.11}, {"member": "GaCl3", "note": "0.9 per nm²; Ga bonded to the surface's Si at 2.40 Å, with 1 Ga–Cl bond much stretched; counted from a metastable form of the clean slab; counted from the monomer, though its vapour can be largely dimers; the search also met a lower product of a reaction, at -3.02 eV in r²SCAN+rVV10; its class is unchecked against measurements; its own record has a doubt", "r²SCAN+rVV10": -2.85, "rev-vdW-DF2": -2.53}, {"member": "InCl3", "note": "0.9 per nm²; Cl bonded to the surface's Si at 2.16 Å, with 2 In–Cl bonds much stretched; counted from a metastable form of the clean slab; counted from the monomer, though its vapour can be largely dimers; the search also met a lower product of a reaction, at -4.04 eV in r²SCAN+rVV10; its class is unchecked against measurements; its own record has a doubt"}]}]}